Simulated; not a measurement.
{"material": "Pbcm CaNb₂O₄(100) on Fm-3m PbS(100)", "family": "junctions of semiconductors and insulators", "design": {"substrate": "PbS", "film": "CaNb2O4", "fit": 1}, "method": "One abrupt interface between two stoichiometric slabs in vacuum, at 0 K, with the film strained to the substrate. Indices are on the axes of each space group's standard setting. Each crystal was relaxed beforehand in r²SCAN+rVV10 in VASP. The learned potential PET-MAD ranked its faces and endings, and with D3 chose the arrangement, and but for magnetic metals and some other magnets set the film's thinning and inner displacements and each slab's far face, which DFT holds as they are. r²SCAN+rVV10 in our DFT code (PAW, 480 eV, dipole correction) relaxed up to 6 Å on each side of the interface, and the same atoms of each slab alone, for up to three pairs of endings. The values are those of the pair with the highest work of separation less the cost of its two cuts, which is the potential's less what the bare slabs gain in DFT. Band edges are those of the unstrained bulk crystals in HSE06, plus any spin–orbit shift, lined up by the atoms' potentials in each slab's middle, and followed to the interface along any field there. The spin–orbit shifts of PbS are HSE06's own, on that build. They're how far the whole zone's edges move, against the mean potential, when the coupling is turned on. The spin–orbit shifts of CaNb₂O₄ are from r²SCAN in VASP.", "check_against_measurements": {"summary": "The valence offsets were compared with published measurements on 103 pairs, whatever face was measured, and the conduction offsets on 40, many of them derived from measured gaps. They were 0.91 and 0.93 eV off (root mean square). Half of the valence offsets were within 0.38 eV, but 19 missed by over 1 eV, and the worst by 3.9 eV. Sorted afterwards, those with a face that is said to be made neutral by a partly filled plane, or with a warning of a field, did no better than predicting no change, and those with a gap of over 6 eV were about 1.2 eV off. The work and the dipole are unchecked. About a fifth of the library was added after this comparison: most of its magnets, ordered alloys and semimetals, every crystal of over 24 atoms, and those with Pr, Nd or a noble gas.", "properties": {"valence offset": {"bar": "missed, with a mean error in a change of 0.92 eV, against a bar of 0.35 and 1.76 for predicting no change", "least_change_taken_as_resolved": "0.95 eV"}, "conduction offset": {"bar": "missed, with a mean error in a change of 0.70 eV, against a bar of 0.35 and 1.42 for predicting no change", "least_change_taken_as_resolved": "0.95 eV"}}}, "known_limit": "Our DFT code often warns that a k-mesh, which is shifted off Γ, lacks the crystal's symmetry. For 107 bulk crystals with that warning, the HSE06 gaps were within 0.1 eV of VASP's. Its effect on the slabs is untested.", "warnings": ["Only those faces of CaNb₂O₄ that have small cells were tried, so it may have one of lower energy.", "Nothing tests how far the two crystals would react in time, or whether this interface could be grown. Other faces, endings or oxygen contents can give very different values."], "caution": "Some of these results are doubtful; see the notes after them.", "substrate": {"formula": "PbS", "space_group": "Fm-3m", "lattice_lengths_A": [5.944, 5.944, 5.944], "face": "(100)", "cells_in_the_ending": 1, "outer_planes_before_relaxing": "PbS, PbS at 3.0 Å", "on_the_relaxed_bare_face": "each element's outermost atom lies at a depth of 0.0 Å for Pb and 0.0 Å for S", "hse06_gap_eV": 0.3, "r2scan_rvv10_gap_without_spin_orbit_coupling_eV": 0.59, "spin_orbit_coupling_included": true, "bare_ionisation_energy_eV": 4.41, "bare_electron_affinity_eV": 4.1}, "film": {"formula": "CaNb2O4", "space_group": "Pbcm", "lattice_lengths_A": [5.048, 11.88, 5.831], "face": "(100)", "cells_in_the_ending": 1, "outer_planes_before_relaxing": "Nb₂, O₄ at 0.8 Å, Ca₂Nb₂ at 2.4 Å (the cut goes through a plane of O₈, and leaves it partly filled, with O₄)", "on_the_relaxed_bare_face": "each element's outermost atom lies at a depth of 0.0 Å for Nb, 0.7 Å for O and 2.3 Å for Ca", "note": "The lattice lengths are the unstrained crystal's, and the bare levels the strained film's.", "hse06_gap_eV": 2.09, "r2scan_rvv10_gap_without_spin_orbit_coupling_eV": 1.5, "spin_orbit_coupling_included": true, "bare_ionisation_energy_eV": 4.16, "bare_electron_affinity_eV": 2.07}, "fit": "1 cell of CaNb₂O₄(100) on 4 of PbS(100), with [001] along [001], in 70.7 Å² and 204 atoms; the film is strained by +1.9% and +0.1% in the plane and −0.4% along its normal", "values": {"valence_offset_eV": 0.32, "conduction_offset_eV": 2.11, "work_of_separation_J_per_m2": null, "shortest_distance_across_A": 2.52, "interface_dipole_eV": 0.08, "alignment": "a broken gap (type III), with the lower conduction edge in PbS and the higher valence edge in CaNb₂O₄"}, "standard_errors": {"valence_offset_eV": 0.07, "conduction_offset_eV": 0.07, "interface_dipole_eV": 0.07}, "definitions": {"valence_offset_eV": "The film's valence edge less the substrate's.", "conduction_offset_eV": "The film's conduction edge less the substrate's.", "work_of_separation_J_per_m2": "The energy to part the interface into two relaxed slabs, with the film still strained.", "shortest_distance_across_A": "The shortest distance between an atom of the substrate and one of the film.", "interface_dipole_eV": "How far joining raises the film's levels against the substrate's, from where a common vacuum level puts them.", "standard_errors": "Rough allowances for tied endings, a field in a slab, charge in r²SCAN's bands or a semimetal's gap on the k-mesh. They aren't statistical, and leave out the method's own error."}, "search": ["PbS ends, before relaxing and in one cell of its face, in PbS, PbS at 3.0 Å", "CaNb₂O₄ ends, before relaxing and in one cell of its face, in Nb₂, O₄ at 0.8 Å, Ca₂Nb₂ at 2.4 Å (the cut goes through a plane of O₈, and leaves it partly filled, with O₄)"], "other_endings": null, "bonding": "shortest distance across 2.52 Å (Nb–S, the film's atom first); contacts within 1.17 times their covalent radii and 0.7 Å of both atoms' shortest: Nb–S 5.7 per nm² at 2.52–2.82 Å, Ca–S 1.4 per nm² at 2.74 Å, Nb–Pb 2.8 per nm² at 3.17–3.18 Å", "structure": {"cell_A": [[4.203, 4.203, 0.0], [-8.407, 8.407, 0.0], [0.0, 0.0, 64.0]], "symbols": "Pb S Pb S Pb S Pb S Pb S Pb S Pb S Pb S Pb S Pb S Pb S Pb S Pb S Pb S Pb S Pb S Pb S Pb S Pb S Pb S Pb S Pb S Pb S Pb S Pb S Pb S Pb S Pb S Pb S Pb S Pb S Pb S Nb Nb O O O O Ca Ca Nb Nb O O O O O O O O Nb Nb Ca Ca Nb Nb O O O O O O O O Nb Nb Ca Ca Nb Nb O O O O O O O O Nb Nb Ca Ca Nb Nb O O O O O O O O Nb Nb Ca Ca Nb Nb O O O O O O O O Nb Nb Ca Ca Nb Nb O O O O O O O O Nb Nb Ca Ca Nb Nb O O O O O O O O Nb Nb Ca Ca Nb Nb O O O O O O O O Nb Nb Ca Ca Nb Nb O O O O O O O O Nb Nb Ca Ca O O O O Nb Nb", "substrate_atoms": 64, "positions_from_the_learned_potential_A": [[-2.1, 6.31, 7.48], [-4.2, 4.21, 7.53], [-4.2, 4.2, 10.31], [-2.1, 6.3, 10.26], [-2.1, 6.3, 13.42], [-4.2, 4.2, 13.42], [0.0, 8.41, 16.39], [-2.1, 6.3, 16.39], [-2.1, 6.3, 19.36], [0.0, 8.41, 19.36], [0.0, 8.41, 22.33], [-2.1, 6.3, 22.33], [-1.99, 6.26, 25.45], [-4.06, 4.24, 25.68], [-0.09, 8.44, 28.53], [-1.73, 6.22, 28.27], [-6.3, 6.31, 7.48], [-4.2, 8.41, 7.53], [-4.2, 8.4, 10.31], [-6.3, 6.3, 10.26], [-6.3, 6.3, 13.42], [-4.2, 8.41, 13.42], [-4.2, 8.41, 16.39], [-6.3, 6.3, 16.39], [-2.1, 10.51, 19.36], [-4.2, 8.41, 19.36], [-4.2, 8.41, 22.33], [-2.1, 10.51, 22.33], [-2.25, 10.62, 25.41], [-4.11, 8.38, 25.37], [-4.03, 8.27, 28.11], [-2.86, 10.85, 28.33], [-6.3, 10.51, 7.48], [0.01, 0.01, 7.53], [-8.4, 8.4, 10.31], [-6.3, 10.51, 10.26], [2.1, 2.1, 13.42], [0.0, 0.0, 13.42], [0.0, 0.0, 16.39], [2.1, 2.1, 16.39], [-6.3, 10.51, 19.36], [0.0, 0.0, 19.36], [0.0, 0.0, 22.33], [-6.3, 10.51, 22.33], [2.07, 2.1, 25.21], [-4.2, 12.59, 25.19], [3.03, 5.08, 28.1], [-6.19, 9.97, 28.06], [-2.1, 2.1, 7.48], [0.01, 4.21, 7.53], [0.0, 4.2, 10.31], [-2.1, 2.1, 10.26], [-2.1, 2.1, 13.42], [0.0, 4.2, 13.42], [-0.0, 4.2, 16.39], [-2.1, 2.1, 16.39], [2.1, 6.3, 19.36], [-0.0, 4.2, 19.36], [-0.0, 4.2, 22.33], [-2.1, 2.1, 22.33], [-2.11, 2.16, 25.27], [0.02, 4.12, 25.38], [-0.07, 3.93, 28.38], [-2.4, 2.81, 29.74], [-0.9, 6.82, 56.52], [-3.01, 4.71, 56.51], [-2.86, 6.67, 55.91], [1.05, 6.96, 55.91], [-1.02, 4.82, 55.88], [-0.8, 8.81, 55.88], [0.22, 3.58, 54.2], [-2.03, 10.04, 54.2], [-1.98, 5.78, 54.17], [0.17, 7.84, 54.17], [0.24, 1.45, 53.34], [2.35, 3.56, 53.33], [-6.26, 7.97, 53.33], [-4.17, 10.06, 53.33], [-2.05, 3.79, 53.35], [0.01, 5.86, 53.35], [-3.96, 5.63, 53.35], [-1.83, 7.77, 53.35], [-4.03, 12.03, 52.58], [-6.2, 10.0, 52.58], [2.22, 5.78, 52.43], [-4.04, 7.85, 52.43], [-0.91, 6.81, 51.64], [-3.01, 4.71, 51.64], [3.46, 4.55, 50.93], [-5.27, 9.08, 50.93], [-3.15, 11.15, 50.92], [1.33, 2.47, 50.91], [-2.88, 6.68, 50.84], [1.07, 6.94, 50.84], [-1.06, 4.87, 50.82], [-0.75, 8.76, 50.81], [-5.11, 11.02, 50.09], [-7.21, 8.91, 50.09], [0.17, 3.63, 49.31], [-1.99, 10.0, 49.31], [-1.99, 5.8, 49.16], [0.17, 7.83, 49.16], [0.23, 1.44, 48.4], [2.37, 3.57, 48.4], [-6.25, 7.98, 48.4], [-4.19, 10.05, 48.4], [-2.05, 3.78, 48.33], [0.01, 5.85, 48.33], [-3.97, 5.64, 48.32], [-1.83, 7.77, 48.32], [-4.03, 12.03, 47.56], [-6.2, 10.0, 47.56], [2.21, 5.79, 47.42], [-4.03, 7.83, 47.41], [-0.91, 6.81, 46.63], [-3.01, 4.71, 46.63], [3.45, 4.56, 45.92], [-5.27, 9.07, 45.92], [-3.14, 11.14, 45.88], [1.32, 2.48, 45.88], [-2.88, 6.68, 45.82], [1.06, 6.94, 45.82], [-1.07, 4.87, 45.78], [-0.75, 8.76, 45.78], [-5.11, 11.02, 45.07], [-7.21, 8.91, 45.07], [0.17, 3.63, 44.28], [-1.99, 10.0, 44.28], [-1.99, 5.8, 44.14], [0.17, 7.83, 44.14], [0.23, 1.44, 43.37], [2.37, 3.57, 43.37], [-6.25, 7.98, 43.37], [-4.19, 10.05, 43.38], [-2.05, 3.78, 43.3], [0.01, 5.85, 43.3], [-3.97, 5.64, 43.3], [-1.83, 7.77, 43.3], [-4.03, 12.03, 42.54], [-6.2, 10.0, 42.54], [2.21, 5.79, 42.39], [-4.03, 7.83, 42.39], [-0.91, 6.81, 41.61], [-3.01, 4.71, 41.61], [3.45, 4.56, 40.89], [-5.27, 9.07, 40.89], [-3.14, 11.14, 40.86], [1.32, 2.48, 40.85], [-2.88, 6.68, 40.79], [1.06, 6.94, 40.8], [-1.07, 4.87, 40.76], [-0.75, 8.76, 40.75], [-5.11, 11.02, 40.04], [-7.21, 8.91, 40.04], [0.17, 3.63, 39.26], [-1.99, 10.0, 39.26], [-1.99, 5.8, 39.11], [0.17, 7.83, 39.11], [0.23, 1.44, 38.35], [2.37, 3.57, 38.35], [-6.25, 7.98, 38.35], [-4.19, 10.05, 38.35], [-2.05, 3.78, 38.28], [0.01, 5.85, 38.28], [-3.97, 5.64, 38.27], [-1.83, 7.77, 38.27], [-4.03, 12.03, 37.51], [-6.2, 10.0, 37.51], [2.21, 5.79, 37.37], [-4.03, 7.83, 37.36], [-0.91, 6.81, 36.58], [-3.01, 4.71, 36.58], [3.45, 4.55, 35.87], [-5.27, 9.07, 35.87], [-3.14, 11.14, 35.85], [1.32, 2.48, 35.84], [-2.87, 6.67, 35.76], [1.05, 6.95, 35.77], [-1.07, 4.88, 35.74], [-0.74, 8.74, 35.73], [-5.12, 11.01, 35.04], [-7.21, 8.91, 35.04], [0.18, 3.64, 34.2], [-1.97, 9.98, 34.23], [-1.98, 5.79, 34.09], [0.19, 7.82, 34.09], [0.27, 1.42, 33.32], [2.38, 3.52, 33.31], [-6.24, 7.99, 33.36], [-4.19, 10.04, 33.37], [-2.05, 3.77, 33.37], [0.04, 5.86, 33.34], [-3.95, 5.64, 33.34], [-1.84, 7.75, 33.34], [-4.02, 12.02, 32.56], [-6.15, 9.95, 32.46], [2.15, 5.9, 32.23], [-3.96, 7.76, 32.42], [3.53, 4.47, 30.91], [-5.16, 8.97, 30.84], [-3.12, 11.11, 31.04], [1.46, 2.33, 30.75], [-4.94, 10.98, 30.01], [-7.17, 8.72, 30.01]], "relaxed_positions_A": [[-2.1, 6.31, 7.48], [-4.2, 4.21, 7.53], [-4.2, 4.2, 10.31], [-2.1, 6.3, 10.26], [-2.1, 6.3, 13.42], [-4.2, 4.2, 13.42], [0.0, 8.41, 16.39], [-2.1, 6.3, 16.39], [-2.1, 6.3, 19.36], [0.0, 8.41, 19.36], [0.0, 8.41, 22.33], [-2.1, 6.3, 22.33], [-2.03, 6.3, 25.41], [-4.04, 4.22, 25.67], [-0.09, 8.46, 28.53], [-1.77, 6.25, 28.26], [-6.3, 6.31, 7.48], [-4.2, 8.41, 7.53], [-4.2, 8.4, 10.31], [-6.3, 6.3, 10.26], [-6.3, 6.3, 13.42], [-4.2, 8.41, 13.42], [-4.2, 8.41, 16.39], [-6.3, 6.3, 16.39], [-2.1, 10.51, 19.36], [-4.2, 8.41, 19.36], [-4.2, 8.41, 22.33], [-2.1, 10.51, 22.33], [-2.27, 10.63, 25.47], [-4.15, 8.4, 25.36], [-4.07, 8.25, 28.11], [-2.8, 10.73, 28.35], [-6.3, 10.51, 7.48], [0.01, 0.01, 7.53], [-8.4, 8.4, 10.31], [-6.3, 10.51, 10.26], [2.1, 2.1, 13.42], [0.0, 0.0, 13.42], [0.0, 0.0, 16.39], [2.1, 2.1, 16.39], [-6.3, 10.51, 19.36], [0.0, 0.0, 19.36], [0.0, 0.0, 22.33], [-6.3, 10.51, 22.33], [2.07, 2.11, 25.19], [-4.18, 12.6, 25.2], [2.94, 5.11, 28.16], [-6.26, 10.02, 28.08], [-2.1, 2.1, 7.48], [0.01, 4.21, 7.53], [0.0, 4.2, 10.31], [-2.1, 2.1, 10.26], [-2.1, 2.1, 13.42], [0.0, 4.2, 13.42], [0.0, 4.2, 16.39], [-2.1, 2.1, 16.39], [2.1, 6.3, 19.36], [0.0, 4.2, 19.36], [0.0, 4.2, 22.33], [-2.1, 2.1, 22.33], [-2.12, 2.17, 25.32], [0.02, 4.18, 25.28], [-0.15, 3.98, 28.2], [-2.42, 2.84, 29.83], [-0.89, 6.81, 56.52], [-3.0, 4.71, 56.52], [-2.85, 6.66, 55.92], [1.06, 6.96, 55.92], [-1.0, 4.82, 55.89], [-0.78, 8.8, 55.89], [0.23, 3.58, 54.21], [-2.02, 10.03, 54.21], [-1.97, 5.78, 54.18], [0.18, 7.84, 54.18], [0.25, 1.44, 53.34], [2.36, 3.56, 53.34], [-6.25, 7.96, 53.34], [-4.16, 10.05, 53.34], [-2.04, 3.79, 53.36], [0.02, 5.86, 53.36], [-3.95, 5.63, 53.36], [-1.82, 7.76, 53.36], [-4.02, 12.03, 52.59], [-6.19, 9.99, 52.59], [2.24, 5.78, 52.44], [-4.03, 7.84, 52.44], [-0.9, 6.81, 51.65], [-3.0, 4.71, 51.65], [3.47, 4.54, 50.94], [-5.26, 9.07, 50.94], [-3.13, 11.15, 50.92], [1.34, 2.47, 50.92], [-2.87, 6.68, 50.84], [1.08, 6.94, 50.85], [-1.05, 4.86, 50.82], [-0.74, 8.75, 50.82], [-5.1, 11.01, 50.1], [-7.2, 8.91, 50.1], [0.18, 3.62, 49.32], [-1.98, 9.99, 49.32], [-1.98, 5.79, 49.17], [0.19, 7.82, 49.17], [0.24, 1.43, 48.41], [2.38, 3.57, 48.41], [-6.24, 7.98, 48.41], [-4.18, 10.05, 48.41], [-2.04, 3.78, 48.34], [0.02, 5.84, 48.34], [-3.96, 5.63, 48.33], [-1.82, 7.77, 48.33], [-4.02, 12.02, 47.57], [-6.19, 9.99, 47.57], [2.22, 5.79, 47.43], [-4.02, 7.82, 47.42], [-0.9, 6.81, 46.64], [-3.0, 4.7, 46.64], [3.46, 4.55, 45.93], [-5.26, 9.07, 45.93], [-3.13, 11.14, 45.89], [1.33, 2.47, 45.89], [-2.87, 6.68, 45.83], [1.08, 6.94, 45.83], [-1.06, 4.86, 45.79], [-0.74, 8.75, 45.79], [-5.1, 11.01, 45.08], [-7.2, 8.91, 45.08], [0.18, 3.62, 44.29], [-1.98, 9.99, 44.29], [-1.98, 5.79, 44.15], [0.19, 7.82, 44.15], [0.24, 1.43, 43.38], [2.38, 3.57, 43.38], [-6.24, 7.98, 43.38], [-4.18, 10.05, 43.39], [-2.04, 3.78, 43.31], [0.02, 5.84, 43.31], [-3.96, 5.63, 43.31], [-1.82, 7.77, 43.31], [-4.02, 12.02, 42.55], [-6.19, 9.99, 42.55], [2.22, 5.79, 42.4], [-4.02, 7.82, 42.4], [-0.9, 6.81, 41.62], [-3.0, 4.7, 41.62], [3.46, 4.55, 40.9], [-5.26, 9.07, 40.9], [-3.13, 11.14, 40.87], [1.33, 2.47, 40.86], [-2.87, 6.68, 40.8], [1.08, 6.94, 40.81], [-1.06, 4.86, 40.77], [-0.74, 8.75, 40.76], [-5.1, 11.01, 40.05], [-7.2, 8.91, 40.05], [0.18, 3.62, 39.27], [-1.98, 9.99, 39.27], [-1.98, 5.79, 39.12], [0.19, 7.82, 39.12], [0.24, 1.43, 38.36], [2.38, 3.57, 38.36], [-6.24, 7.98, 38.36], [-4.18, 10.05, 38.36], [-2.04, 3.78, 38.29], [0.02, 5.84, 38.29], [-3.96, 5.63, 38.28], [-1.82, 7.77, 38.28], [-4.02, 12.02, 37.52], [-6.19, 9.99, 37.52], [2.22, 5.79, 37.38], [-4.02, 7.82, 37.37], [-0.9, 6.81, 36.59], [-3.0, 4.7, 36.59], [3.47, 4.54, 35.89], [-5.26, 9.06, 35.9], [-3.13, 11.13, 35.85], [1.33, 2.47, 35.85], [-2.85, 6.66, 35.77], [1.05, 6.95, 35.78], [-1.07, 4.88, 35.74], [-0.72, 8.73, 35.73], [-5.11, 11.0, 35.05], [-7.2, 8.91, 35.05], [0.18, 3.64, 34.22], [-1.96, 9.97, 34.24], [-1.97, 5.78, 34.08], [0.19, 7.82, 34.08], [0.28, 1.41, 33.34], [2.39, 3.52, 33.34], [-6.23, 7.98, 33.38], [-4.19, 10.03, 33.38], [-2.05, 3.76, 33.39], [0.05, 5.86, 33.37], [-3.94, 5.64, 33.35], [-1.83, 7.74, 33.35], [-4.02, 12.02, 32.58], [-6.15, 9.95, 32.49], [2.16, 5.89, 32.29], [-3.96, 7.76, 32.45], [3.52, 4.47, 30.95], [-5.16, 8.98, 30.84], [-3.13, 11.13, 31.02], [1.44, 2.35, 30.79], [-4.98, 10.99, 30.03], [-7.19, 8.77, 30.05]], "largest_force_eV_per_A": 0.072}, "notes_on_the_results": {"warnings": ["Spin–orbit coupling may close or invert PbS's gap, so its edges may be out by a few tenths of an eV.", "The slab of CaNb₂O₄ carries a field, by which its levels are put 0.47 eV higher at the interface than in its middle. The values are less sure for that.", "Alone, the slab of CaNb₂O₄ has states deep in its gap, as a face that isn't fully reconstructed does. Its bare levels, the dipole and the work may therefore be far from a real surface's, and so may the line-up where the crystals hardly bond.", "The gap is broken only by edges that were corrected afterwards, with no charge allowed to follow.", "The joined cell has next to no gap in r²SCAN, so the offsets depend on how the states there are filled.", "The joined cell has rearranged, moving an atom of S in PbS by 1.7 Å, and another search could end elsewhere.", "The comparison with measurements had no search of the whole zone, and took every spin–orbit shift from r²SCAN, so it doesn't test how the edges of PbS are found here."], "why_null": "Values of work_of_separation_J_per_m2 and other_endings that aren't known to be sound are left out."}, "run_times": ["structure search with the learned potential PET-MAD and D3 (204 atoms): 371 s on 16 vCPUs (Intel Xeon).", "r²SCAN+rVV10 potentials and edges of a bulk crystal in our DFT code, 2 runs (2 to 28 atoms): 5 to 12 s each on 16 vCPUs (AMD EPYC, Intel Xeon).", "HSE06 band edges of a bulk crystal in our DFT code (2 atoms): 8 s on 16 vCPUs (AMD EPYC).", "HSE06 band edges of a bulk crystal in our DFT code (28 atoms): 9 s on 60 vCPUs (AMD EPYC).", "r²SCAN+rVV10 relaxation of a slab in our DFT code, 6 runs (64 to 204 atoms): 51 to 3,760 s each on 16 vCPUs (AMD EPYC, Intel Xeon).", "r²SCAN+rVV10 single point of a slab in our DFT code, 5 runs (64 to 204 atoms): 15 to 330 s each on 16 vCPUs (AMD EPYC, Intel Xeon).", "HSE06 band edges of PbS, at listed points and over the zone, in our DFT code (2 atoms): 9 s on 16 vCPUs (AMD EPYC).", "HSE06 band edges of PbS over the zone, without and with spin–orbit coupling, each started from r²SCAN, in our DFT code (2 atoms): 54 s on 16 vCPUs (Intel Xeon).", "HSE06 band edges of CaNb₂O₄, at listed points and over the zone, in our DFT code (28 atoms): 26 s on 16 vCPUs (AMD EPYC)."]}